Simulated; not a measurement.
{"series": "A free film of a compound in the phase wurtzite (P6₃mc) with (0001) faces, 6 layers of cations thick, in a 2×2 cell, at its crystal's own lattice, with 4 × (F⁻ added on the polarisation's positive face and H⁺ added on its negative one) in the cell", "what_changes": "the compound", "about": "These values are gathered from the members' own records, and the series may have further members that aren't given here. A pair of members is compared in the methods that have both. The methods disagree on it if two put it in opposite orders, each by more than any stated margin, and it's otherwise too close to tell if one is within that margin. Signs are counted likewise. A percentage is null where the mean size is within the margin. Agreement between methods doesn't show that they're right.", "quantities": [{"quantity": "the film's energy over the compound's usual crystal, against free HF at 0 K, in meV per cation", "methods_and_checks": ["Single points, in VASP unless another code is named, on r²SCAN+rVV10 structures that the learned potential PET-MAD searched, at 0 K with static nuclei. One-shot HSE06 is HSE06's energy and levels on r²SCAN+rVV10's orbitals, without self-consistency. It hasn't been checked against measurements. A search with twice the effort, from another seed, found a lower form, by over 0.02 J/m², in 3 of 34 films with an ending or moved ions that keep their phase. The largest gain was 0.09 J/m², or 8% of their mean surface energy. The records give the forms so found, but a film with no such start may have missed as much."], "members": [{"member": "AlN", "note": "Its faces have over 11 μC/cm² of uncancelled charge. The gap of the film is closed in r²SCAN+rVV10, so electrons may have moved between its faces or into empty states. Its k-mesh is then too coarse, so its energies and the vacuum's step are unsure, and no band edge is given. The bare film that its change counts from is only metastable, 0.69 J/m² over one that has left the phase, in r²SCAN+rVV10.", "r²SCAN+rVV10": 29.2, "r²SCAN": 13.2, "PBEsol": 13.7, "LDA": -10.2}, {"member": "GaN", "note": "Its faces have over 11 μC/cm² of uncancelled charge. The relaxation of the film didn't fully settle, and a force of 0.03 eV/Å is left. The gap of the film is closed in r²SCAN+rVV10, so electrons may have moved between its faces or into empty states. Its k-mesh is then too coarse, so its energies and the vacuum's step are unsure, and no band edge is given.", "r²SCAN+rVV10": 56.4, "r²SCAN": 36.0, "PBEsol": 50.1, "LDA": 31.7}, {"member": "ZnO", "note": "Its faces have over 11 μC/cm² of uncancelled charge. The relaxation of the film didn't fully settle, and a force of 0.02 eV/Å is left. The gap of the film is closed in r²SCAN+rVV10, so electrons may have moved between its faces or into empty states. Its k-mesh is then too coarse, so its energies and the vacuum's step are unsure, and no band edge is given. A triplet of the film lies 0.18 eV lower in r²SCAN+rVV10. The values are those without spin. The bare film that its change counts from is only metastable, 0.14 J/m² over one that has left the phase, in r²SCAN+rVV10. Some of its molecules are on no cation, and its levels depend on how those are turned, so they aren't compared.", "r²SCAN+rVV10": 191.0, "r²SCAN": 172.8, "PBEsol": 168.0, "LDA": 169.5}], "agreement": {"margin": 3.0, "all methods": {"on_each_member's_sign": {"agree": 2, "disagree": 1}, "on_each_pair's_order": {"agree": 3, "disagree": 0}}, "r²SCAN against r²SCAN+rVV10": {"on_each_member's_sign": {"agree": 3, "disagree": 0}, "on_each_pair's_order": {"agree": 3, "disagree": 0}, "mean_difference": -18.2, "mean_absolute_difference_as_percent_of_the_mean_size": 19.7, "mean_absolute_difference_in_changes_between_members_as_percent_of_their_mean_size": 2.7}, "PBEsol against r²SCAN+rVV10": {"on_each_member's_sign": {"agree": 3, "disagree": 0}, "on_each_pair's_order": {"agree": 3, "disagree": 0}, "mean_difference": -14.9, "mean_absolute_difference_as_percent_of_the_mean_size": 16.2, "mean_absolute_difference_in_changes_between_members_as_percent_of_their_mean_size": 10.3}, "LDA against r²SCAN+rVV10": {"on_each_member's_sign": {"agree": 2, "disagree": 1}, "on_each_pair's_order": {"agree": 3, "disagree": 0}, "mean_difference": -28.5, "mean_absolute_difference_as_percent_of_the_mean_size": 30.9, "mean_absolute_difference_in_changes_between_members_as_percent_of_their_mean_size": 11.1}}}, {"quantity": "the energy of the change from the bare film, against free HF at 0 K, in eV for each pair of charges", "methods_and_checks": ["Single points, in VASP unless another code is named, on r²SCAN+rVV10 structures that the learned potential PET-MAD searched, at 0 K with static nuclei. One-shot HSE06 is HSE06's energy and levels on r²SCAN+rVV10's orbitals, without self-consistency. It hasn't been checked against measurements. A search with twice the effort, from another seed, found a lower form, by over 0.02 J/m², in 3 of 34 films with an ending or moved ions that keep their phase. The largest gain was 0.09 J/m², or 8% of their mean surface energy. The records give the forms so found, but a film with no such start may have missed as much."], "members": [{"member": "AlN", "note": "Its faces have over 11 μC/cm² of uncancelled charge. The gap of the film is closed in r²SCAN+rVV10, so electrons may have moved between its faces or into empty states. Its k-mesh is then too coarse, so its energies and the vacuum's step are unsure, and no band edge is given. The bare film that its change counts from is only metastable, 0.69 J/m² over one that has left the phase, in r²SCAN+rVV10.", "r²SCAN+rVV10": -3.988, "r²SCAN": -3.905, "PBEsol": -3.674, "LDA": -3.921}, {"member": "GaN", "note": "Its faces have over 11 μC/cm² of uncancelled charge. The relaxation of the film didn't fully settle, and a force of 0.03 eV/Å is left. The gap of the film is closed in r²SCAN+rVV10, so electrons may have moved between its faces or into empty states. Its k-mesh is then too coarse, so its energies and the vacuum's step are unsure, and no band edge is given.", "r²SCAN+rVV10": -3.506, "r²SCAN": -3.398, "PBEsol": -3.081, "LDA": -3.343}, {"member": "ZnO", "note": "Its faces have over 11 μC/cm² of uncancelled charge. The relaxation of the film didn't fully settle, and a force of 0.02 eV/Å is left. The gap of the film is closed in r²SCAN+rVV10, so electrons may have moved between its faces or into empty states. Its k-mesh is then too coarse, so its energies and the vacuum's step are unsure, and no band edge is given. A triplet of the film lies 0.18 eV lower in r²SCAN+rVV10. The values are those without spin. The bare film that its change counts from is only metastable, 0.14 J/m² over one that has left the phase, in r²SCAN+rVV10. Some of its molecules are on no cation, and its levels depend on how those are turned, so they aren't compared.", "r²SCAN+rVV10": -1.102, "r²SCAN": -1.052, "PBEsol": -0.86, "LDA": -0.859}], "agreement": {"margin": 0.03, "all methods": {"on_each_member's_sign": {"agree": 3, "disagree": 0}, "on_each_pair's_order": {"agree": 3, "disagree": 0}}, "r²SCAN against r²SCAN+rVV10": {"on_each_member's_sign": {"agree": 3, "disagree": 0}, "on_each_pair's_order": {"agree": 3, "disagree": 0}, "mean_difference": 0.0803, "mean_absolute_difference_as_percent_of_the_mean_size": 2.8, "mean_absolute_difference_in_changes_between_members_as_percent_of_their_mean_size": 2.0}, "PBEsol against r²SCAN+rVV10": {"on_each_member's_sign": {"agree": 3, "disagree": 0}, "on_each_pair's_order": {"agree": 3, "disagree": 0}, "mean_difference": 0.327, "mean_absolute_difference_as_percent_of_the_mean_size": 11.4, "mean_absolute_difference_in_changes_between_members_as_percent_of_their_mean_size": 6.3}, "LDA against r²SCAN+rVV10": {"on_each_member's_sign": {"agree": 3, "disagree": 0}, "on_each_pair's_order": {"agree": 3, "disagree": 0}, "mean_difference": 0.158, "mean_absolute_difference_as_percent_of_the_mean_size": 5.5, "mean_absolute_difference_in_changes_between_members_as_percent_of_their_mean_size": 6.1}}}, {"quantity": "the vacuum's level beside the polarisation's negative face, over that beside its positive one, in eV", "methods_and_checks": ["Single points, in VASP unless another code is named, on r²SCAN+rVV10 structures that the learned potential PET-MAD searched, at 0 K with static nuclei. One-shot HSE06 is HSE06's energy and levels on r²SCAN+rVV10's orbitals, without self-consistency. It hasn't been checked against measurements. A search with twice the effort, from another seed, found a lower form, by over 0.02 J/m², in 3 of 34 films with an ending or moved ions that keep their phase. The largest gain was 0.09 J/m², or 8% of their mean surface energy. The records give the forms so found, but a film with no such start may have missed as much. With hydrogen on the faces, the levels depend on which of several nearly tied arrangements is lowest. In 33 of our first 94 watered films with several forms, those within 0.1 eV of each other differed by over 0.5 eV in the vacuum's step, and by up to 1.9 eV, or 30% of an ionisation energy."], "members": [{"member": "AlN", "note": "Its faces have over 11 μC/cm² of uncancelled charge. The gap of the film is closed in r²SCAN+rVV10, so electrons may have moved between its faces or into empty states. Its k-mesh is then too coarse, so its energies and the vacuum's step are unsure, and no band edge is given. The bare film that its change counts from is only metastable, 0.69 J/m² over one that has left the phase, in r²SCAN+rVV10.", "r²SCAN+rVV10": -5.15, "r²SCAN": -5.27, "PBEsol": -5.05, "LDA": -5.19}, {"member": "GaN", "note": "Its faces have over 11 μC/cm² of uncancelled charge. The relaxation of the film didn't fully settle, and a force of 0.03 eV/Å is left. The gap of the film is closed in r²SCAN+rVV10, so electrons may have moved between its faces or into empty states. Its k-mesh is then too coarse, so its energies and the vacuum's step are unsure, and no band edge is given.", "r²SCAN+rVV10": -6.13, "r²SCAN": -6.29, "PBEsol": -6.11, "LDA": -6.23}], "agreement": {"margin": 0.05, "all methods": {"on_each_member's_sign": {"agree": 2, "disagree": 0}, "on_each_pair's_order": {"agree": 1, "disagree": 0}}, "r²SCAN against r²SCAN+rVV10": {"on_each_member's_sign": {"agree": 2, "disagree": 0}, "on_each_pair's_order": {"agree": 1, "disagree": 0}, "mean_difference": -0.14, "mean_absolute_difference_as_percent_of_the_mean_size": 2.5, "mean_absolute_difference_in_changes_between_members_as_percent_of_their_mean_size": 4.1}, "PBEsol against r²SCAN+rVV10": {"on_each_member's_sign": {"agree": 2, "disagree": 0}, "on_each_pair's_order": {"agree": 1, "disagree": 0}, "mean_difference": 0.06, "mean_absolute_difference_as_percent_of_the_mean_size": 1.1, "mean_absolute_difference_in_changes_between_members_as_percent_of_their_mean_size": 8.2}, "LDA against r²SCAN+rVV10": {"on_each_member's_sign": {"agree": 2, "disagree": 0}, "on_each_pair's_order": {"agree": 1, "disagree": 0}, "mean_difference": -0.07, "mean_absolute_difference_as_percent_of_the_mean_size": 1.2, "mean_absolute_difference_in_changes_between_members_as_percent_of_their_mean_size": 6.1}}}, {"quantity": "the polar shift in the film's middle, as a percentage of the crystal's", "methods_and_checks": ["Single points, in VASP unless another code is named, on r²SCAN+rVV10 structures that the learned potential PET-MAD searched, at 0 K with static nuclei. One-shot HSE06 is HSE06's energy and levels on r²SCAN+rVV10's orbitals, without self-consistency. It hasn't been checked against measurements. A search with twice the effort, from another seed, found a lower form, by over 0.02 J/m², in 3 of 34 films with an ending or moved ions that keep their phase. The largest gain was 0.09 J/m², or 8% of their mean surface energy. The records give the forms so found, but a film with no such start may have missed as much. With hydrogen on the faces, the levels depend on which of several nearly tied arrangements is lowest. In 33 of our first 94 watered films with several forms, those within 0.1 eV of each other differed by over 0.5 eV in the vacuum's step, and by up to 1.9 eV, or 30% of an ionisation energy."], "members": [{"member": "AlN", "note": "Its faces have over 11 μC/cm² of uncancelled charge. The gap of the film is closed in r²SCAN+rVV10, so electrons may have moved between its faces or into empty states. Its k-mesh is then too coarse, so its energies and the vacuum's step are unsure, and no band edge is given. The bare film that its change counts from is only metastable, 0.69 J/m² over one that has left the phase, in r²SCAN+rVV10.", "r²SCAN+rVV10": 116.0}, {"member": "GaN", "note": "Its faces have over 11 μC/cm² of uncancelled charge. The relaxation of the film didn't fully settle, and a force of 0.03 eV/Å is left. The gap of the film is closed in r²SCAN+rVV10, so electrons may have moved between its faces or into empty states. Its k-mesh is then too coarse, so its energies and the vacuum's step are unsure, and no band edge is given.", "r²SCAN+rVV10": 111.0}, {"member": "ZnO", "note": "Its faces have over 11 μC/cm² of uncancelled charge. The relaxation of the film didn't fully settle, and a force of 0.02 eV/Å is left. The gap of the film is closed in r²SCAN+rVV10, so electrons may have moved between its faces or into empty states. Its k-mesh is then too coarse, so its energies and the vacuum's step are unsure, and no band edge is given. A triplet of the film lies 0.18 eV lower in r²SCAN+rVV10. The values are those without spin. The bare film that its change counts from is only metastable, 0.14 J/m² over one that has left the phase, in r²SCAN+rVV10. Some of its molecules are on no cation, and its levels depend on how those are turned, so they aren't compared.", "r²SCAN+rVV10": 104.0}]}]}